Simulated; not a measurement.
{"formula": "Ca3PN", "space_group": "Pnma", "property": "dielectric response", "method": {"name": "r²SCAN perturbation theory, at 0 K", "program": "dft", "known_error": "In our tests against measurements, in r²SCAN, electronic permittivities of main-group and closed-shell compounds were typically 4% too high (65 crystals), and static ones from 20 to 40 were 16% off (20, mostly measured at room temperature)."}, "notes": ["The indices and the reflectance, at normal incidence, hold well below the gap and above the vibrations, and the polarisability is by Clausius and Mossotti's relation. A single permittivity is a mean over directions, and the single index and the reflectance follow from the mean electronic permittivity. The principal indices are listed lowest first, and the birefringence is their spread.", "Tensors have x along a and y in the plane of a and b, and a Born tensor is that of the atom at its site's listed position, with a row for each direction of the field. An element's sites are numbered in the structure's order.", "The listed frequencies are harmonic, at Γ and transverse, with each degenerate set given once. Stability away from Γ wasn't calculated.", "The remaining notes are on the crystal's structure and ground state.", "The gap in r²SCAN is typically 20 to 30% too narrow, by our tests."], "caution": "Some of these results are doubtful; see the notes after them.", "values": {"static_permittivity": 21.5, "electronic_permittivity": 6.68, "ionic_permittivity": 14.9, "refractive_index": 2.58, "principal_refractive_indices": [2.571, 2.579, 2.603], "birefringence": 0.033, "reflectance_below_the_gap": 0.195, "electronic_polarisability_Å3_per_formula_unit": 16.3, "static_permittivity_tensor": [[22.1, 0, 0], [0, 21.8, 0], [0, 0, 20.7]], "electronic_permittivity_tensor": [[6.78, 0, 0], [0, 6.65, 0], [0, 0, 6.61]], "born_charges_e": [{"site": "Ca1", "mean": 2.27, "tensor": [[2.26, 0, -0.14], [0, 2.32, 0], [-0.04, 0, 2.23]]}, {"site": "Ca2", "mean": 2.26, "tensor": [[2.28, 0.03, -0.02], [-0.04, 2.26, 0.18], [0, 0.16, 2.25]]}, {"site": "P", "mean": -3.05, "tensor": [[-3.05, 0, 0.03], [0, -3.07, 0], [0.07, 0, -3.03]]}, {"site": "N", "mean": -3.74, "tensor": [[-3.77, -0.14, 0.27], [-0.21, -3.77, -0.19], [-0.3, 0.28, -3.69]]}], "infrared_active_frequencies_cm-1": [99, 120, 122, 140, 147, 163, 177, 182, 191, 191, 231, 237, 246, 262, 263, 270, 344, 345, 346, 368, 432, 435, 442, 456, 503], "permittivity_that_each_adds": [1.12, 0.97, 0.63, 0.49, 1.57, 0.18, 0.38, 2.58, 0.88, 1.25, 0.43, 0.22, 0.04, 0.05, 0.06, 0.07, 1.24, 0.38, 1.35, 0.82, 0.06, 0.02, 0.06, 0.01, 0.0], "other_optical_frequencies_cm-1": [74, 84, 91, 91, 96, 121, 142, 142, 143, 144, 179, 183, 194, 203, 205, 205, 207, 214, 215, 221, 221, 228, 231, 232, 254, 273, 305, 330, 349, 355, 368, 441], "highest_polar_longitudinal_frequency_cm-1": 505}, "structure": {"cell": {"a": 6.701, "b": 9.403, "c": 6.616}, "sites": [["Ca", "4c", 0.0183, 0.25, 0.0653], ["Ca", "8d", 0.2089, 0.0345, 0.7087], ["P", "4c", 0.4628, 0.25, 0.9929], ["N", "4a", 0, 0, 0]], "relaxed_in": "r²SCAN", "starting_structure": "a guess, made by putting other elements into another crystal's structure, and relaxing or resizing it with learned potentials"}, "ground_state": {"method": "r²SCAN", "program": "dft", "energy_above_hull_meV_per_atom": 0, "magnetic_order": "none"}, "notes_on_the_results": {"notes": ["The k-mesh may be coarse for the vibrations. It wasn't refined further, since a small error in their forces would change the static permittivity by under 4%.", "Of the 14.9 that the ions add to the mean permittivity, 2.58 comes from the vibration at 182 cm⁻¹ (kinetic energy 65% P and 32% Ca), 1.57 from that at 147 cm⁻¹ (73% Ca and 25% P) and 1.35 from that at 346 cm⁻¹ (88% N). The lowest vibration that adds 0.1 or more is at 99 cm⁻¹ (89% Ca), and adds 1.12. The polar vibrations' mean frequency, weighted by what each adds and taken over inverse squares, is 169 cm⁻¹.", "The lowest optical vibration's kinetic energy is 97% Ca, and the highest one's 92% N.", "The structure's symmetry forbids piezoelectricity."]}, "run_times": {"this_property": ["r²SCAN DFPT Γ-point phonons, permittivity and Born charges with their ground state (20 atoms, 36 k-points, further k-points of its own for the field's response): 91 s on 16 vCPUs (Intel Xeon)."]}}